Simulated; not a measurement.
{"formula": "MgFe5Rh6", "space_group": "Immm", "property": "magnetic ground state among collinear orders", "method": {"name": "r²SCAN", "program": "dft", "known_error": "On metals of V to Ni other than oxides and halides in our tests, it told rightly whether a magnet has a net moment or is an antiferromagnet in 82 of 96, made strong magnets' net moments 14% too large on average, and gave moments to 13 of 22 that have no magnetic order. Its competing phases and elements may have used any of our builds. Put on one zero, their energies agreed within 0.13 meV per atom in nine of ten, but about one magnetic run in fifty ended in another state."}, "notes": ["The moments are spins alone, and a site's is that within a sphere whose radius is about 0.4 of its atom's shortest bond.", "A label such as Fe1 counts that element's sites, in the structure's order.", "Moments that are too large can reverse the polarisation's sign, as they do in iron.", "In our tests r²SCAN made most magnetic metals' net moments too large, a few by over half. A weak moment can be several times too large, and even a large one may not be real."], "caution": "Some of these results are doubtful; see the notes after them.", "values": {"magnetic_order": "ferromagnetic", "kind_of_order_is_decided_in_this_method": true, "net_moment_μB_per_formula_unit": 22.6, "magnetisation_T": 1.61, "site_moments_μB": {"Mg": -0.05, "Fe1": 3.47, "Fe2": 3.47, "Fe3": 3.47, "Rh1": 0.96, "Rh2": 1.03}, "spin_polarisation_at_fermi_level_percent": -72, "list_of_orders": [{"order": "parallel spins", "energy_meV_per_magnetic_atom": 0}, {"order": "spins opposed in all of the Fe1–Fe2 pairs at 3.01 Å and all of the Fe2–Fe3 pairs at 3.01 Å", "energy_meV_per_magnetic_atom": 114}, {"order": "spins opposed in 1/4 of the Fe1–Fe2 pairs at 3.01 Å and 1/8 of the Fe2–Fe3 pairs at 3.01 Å", "energy_meV_per_magnetic_atom": 115}]}, "structure": {"cell": {"a": 4.257, "b": 6.008, "c": 12.756}, "sites": [["Mg", "2a", 0, 0, 0], ["Fe", "2d", 0.5, 0, 0.5], ["Fe", "4i", 0, 0, 0.3332], ["Fe", "4j", 0.5, 0, 0.1651], ["Rh", "4h", 0, 0.2429, 0.5], ["Rh", "8l", 0, 0.2537, 0.1696]], "relaxed_in": "r²SCAN", "starting_structure": "a guess, made by putting other elements into another crystal's structure, and relaxing or resizing it with learned potentials"}, "ground_state": {"method": "r²SCAN", "program": "dft", "energy_above_hull_meV_per_atom": 0}, "notes_on_the_results": {"notes": ["By their coarse meshes of k-points, the list's energies can be several meV off.", "The polarisation is averaged over about 0.1 eV, and is negative since it favours the minority spin.", "This is the lowest state found from 25 collinear starts. The list's distances and energies, per Fe, are from rougher runs with fewer k-points, on the structure relaxed from parallel spins. With the two compared states relaxed and with the full k-points, the best other state lies 110 meV per Fe higher. The list leaves out further states, from +128 up.", "The ground state leaves out spin–orbit coupling, which is strong on Rh, and can change or remove the moments, and with them the order and any gap."]}}